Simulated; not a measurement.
{"series": "Ordered monolayers: R = 11-hydroxyundecyl; bare α-Al₂O₃(0001); 3.41 molecules per nm²", "what_changes": "the head", "about": "These values are gathered from the members' own records, and the series may have further members that aren't given here. A pair of members is compared in the methods that have both. The methods disagree on it if two put it in opposite orders, each by more than any stated margin, and it's otherwise too close to tell if one is within that margin. Signs are counted likewise. A percentage is null where the mean size is within the margin. Agreement between methods doesn't show that they're right.", "quantities": [{"quantity": "the energy of the equation, per molecule, in eV", "methods_and_checks": ["Plane-wave PAW DFT in VASP 6.6.1, at 0 K with no vibrations. rev-vdW-DF2 relaxed the structures, and r²SCAN+rVV10, optB88-vdW and BEEF-vdW are single points on those. These calculations missed our marks against measured monolayers, as their changes of work function are off by 69 to 87%, mostly too negative, and their energies are unchecked. A second, harder search of 55 random layers found a packing over 0.1 eV lower for 3 of them, by up to 0.3 eV (16%). It moved their changes of work function, which depend strongly on the packing, by about 0.14 eV (12%) on average, and by up to 1.6 eV."], "members": [{"member": "R–COOH → RCOO* + H*", "rev-vdW-DF2": -3.23, "r²SCAN+rVV10": -3.33, "optB88-vdW": -3.75, "BEEF-vdW": -2.97}, {"member": "R–PO(OH)₂ → RPO₃H* + H*", "note": "Protons moved as it relaxed. In each cell the molecules have given 3 to the face, where by the equation they give 2. The values are of the relaxed structure. One of the face's Al has moved by 1.9 Å under the layer, and the values include that change of the face.", "rev-vdW-DF2": -4.44, "r²SCAN+rVV10": -4.65, "optB88-vdW": -4.99, "BEEF-vdW": -4.06}, {"member": "R–SH → RS* + H*", "rev-vdW-DF2": -2.34, "r²SCAN+rVV10": -2.44, "optB88-vdW": -2.8, "BEEF-vdW": -2.0}], "agreement": {"margin": 0.1, "all methods": {"on_each_member's_sign": {"agree": 3, "disagree": 0}, "on_each_pair's_order": {"agree": 3, "disagree": 0}}, "r²SCAN+rVV10 against rev-vdW-DF2": {"on_each_member's_sign": {"agree": 3, "disagree": 0}, "on_each_pair's_order": {"agree": 3, "disagree": 0}, "mean_difference": -0.137, "mean_absolute_difference_as_percent_of_the_mean_size": 4.1, "mean_absolute_difference_in_changes_between_members_as_percent_of_their_mean_size": 5.2}, "optB88-vdW against rev-vdW-DF2": {"on_each_member's_sign": {"agree": 3, "disagree": 0}, "on_each_pair's_order": {"agree": 3, "disagree": 0}, "mean_difference": -0.51, "mean_absolute_difference_as_percent_of_the_mean_size": 15.3, "mean_absolute_difference_in_changes_between_members_as_percent_of_their_mean_size": 4.3}, "BEEF-vdW against rev-vdW-DF2": {"on_each_member's_sign": {"agree": 3, "disagree": 0}, "on_each_pair's_order": {"agree": 3, "disagree": 0}, "mean_difference": 0.327, "mean_absolute_difference_as_percent_of_the_mean_size": 9.8, "mean_absolute_difference_in_changes_between_members_as_percent_of_their_mean_size": 5.7}}}, {"quantity": "the change of work function, in eV", "methods_and_checks": ["Plane-wave PAW DFT in VASP 6.6.1, at 0 K with no vibrations. rev-vdW-DF2 relaxed the structures, and r²SCAN+rVV10, optB88-vdW and BEEF-vdW are single points on those. These calculations missed our marks against measured monolayers, as their changes of work function are off by 69 to 87%, mostly too negative, and their energies are unchecked. A second, harder search of 55 random layers found a packing over 0.1 eV lower for 3 of them, by up to 0.3 eV (16%). It moved their changes of work function, which depend strongly on the packing, by about 0.14 eV (12%) on average, and by up to 1.6 eV."], "members": [{"member": "R–COOH → RCOO* + H*", "rev-vdW-DF2": -1.33, "r²SCAN+rVV10": -1.31, "optB88-vdW": -1.33, "BEEF-vdW": -1.25}, {"member": "R–PO(OH)₂ → RPO₃H* + H*", "note": "Protons moved as it relaxed. In each cell the molecules have given 3 to the face, where by the equation they give 2. The values are of the relaxed structure. One of the face's Al has moved by 1.9 Å under the layer, and the values include that change of the face.", "rev-vdW-DF2": 0.33, "r²SCAN+rVV10": 0.44, "optB88-vdW": 0.34, "BEEF-vdW": 0.44}, {"member": "R–SH → RS* + H*", "rev-vdW-DF2": 1.05, "r²SCAN+rVV10": 1.18, "optB88-vdW": 1.08, "BEEF-vdW": 1.16}], "agreement": {"margin": 0.3, "all methods": {"on_each_member's_sign": {"agree": 3, "disagree": 0}, "on_each_pair's_order": {"agree": 3, "disagree": 0}}, "r²SCAN+rVV10 against rev-vdW-DF2": {"on_each_member's_sign": {"agree": 3, "disagree": 0}, "on_each_pair's_order": {"agree": 3, "disagree": 0}, "mean_difference": 0.0867, "mean_absolute_difference_as_percent_of_the_mean_size": 9.6, "mean_absolute_difference_in_changes_between_members_as_percent_of_their_mean_size": 4.6}, "optB88-vdW against rev-vdW-DF2": {"on_each_member's_sign": {"agree": 3, "disagree": 0}, "on_each_pair's_order": {"agree": 3, "disagree": 0}, "mean_difference": 0.0133, "mean_absolute_difference_as_percent_of_the_mean_size": 1.5, "mean_absolute_difference_in_changes_between_members_as_percent_of_their_mean_size": 1.3}, "BEEF-vdW against rev-vdW-DF2": {"on_each_member's_sign": {"agree": 3, "disagree": 0}, "on_each_pair's_order": {"agree": 3, "disagree": 0}, "mean_difference": 0.1, "mean_absolute_difference_as_percent_of_the_mean_size": 11.1, "mean_absolute_difference_in_changes_between_members_as_percent_of_their_mean_size": 1.3}}}]}